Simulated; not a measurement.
{"formula": "Ba2Ni2Ag", "space_group": "Immm", "property": "plasma frequency and Fermi velocity", "method": {"name": "r²SCAN", "program": "The DFT code and BoltzTraP2 26.3.1", "known_error": "In our tests on 28 metals, its plasma frequencies missed the measured ones by 13% in the median and were mostly too high, most of all in the magnets Fe and FeSn, at 1.7 and 2.6 times the measured."}, "notes": ["BoltzTraP2 interpolated the bands from 298 irreducible k-points. The sums over the Fermi surface are at 300 K, without spin–orbit coupling. The plasma frequency is Drude's, unscreened. All electrons are taken to have one mean free path λ, which isn't calculated. Correlations that make electrons heavier are left out."], "structure": {"cell": {"a": 4.706, "b": 5.578, "c": 9.46}, "sites": [["Ba", "4i", 0, 0, 0.3076], ["Ni", "4g", 0, 0.2183, 0], ["Ag", "2b", 0, 0.5, 0.5]], "relaxed_in": "r²SCAN", "starting_structure": "a guess, made by putting other elements into a structure that a learned potential had relaxed, and scaling its cell"}, "values": {"plasma_frequency_eV": 2.92, "rms_fermi_velocity_1e5_m_per_s": 4.11, "resistivity_times_mean_free_path_1e-16_ohm_m2": 26.3, "lowest_plasma_frequency_eV": 1.71, "highest_plasma_frequency_eV": 3.5, "resistivity_times_mean_free_path_along_best_axis_1e-16_ohm_m2": 20.1, "resistivity_times_mean_free_path_along_worst_axis_1e-16_ohm_m2": 62.8}, "ground_state": {"method": "r²SCAN", "program": "dft", "energy_above_hull_meV_per_atom": 166, "magnetic_order": "none"}, "notes_on_the_results": {"notes": ["The plasma frequency is 3.50 eV along b, 3.22 along a and 1.71 along c, with a root mean square of 2.92. On their own k-mesh, these sums have 0.48 states per eV and atom at the Fermi level.", "The resistivity times λ is 20.1 × 10⁻¹⁶ Ω m² along a, 20.6 along b and 62.8 along c, with a harmonic mean of 26.3."]}, "run_times": {"this_property": ["r²SCAN single point with band energies, 2 runs (5 atoms, 432 k-points): 17 s (bands at 110 k-points) and 29 s (bands at 298 k-points) on 4 vCPUs (AMD EPYC).", "r²SCAN single point with band energies (5 atoms, 432 k-points, bands at 320 k-points): 9 s on 16 vCPUs (AMD EPYC).", "BoltzTraP2, band interpolation and Boltzmann transport, 2 runs (5 atoms, 3 bands): 4 s (110 irreducible k-points) and 4 s (298 irreducible k-points) on 4 vCPUs (AMD EPYC).", "Together these used 6.0 vCPU-minutes."]}}